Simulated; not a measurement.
{"formula": "Hf5Ga3S", "space_group": "P6_3/mcm", "property": "plasma frequency and Fermi velocity", "method": {"name": "r²SCAN", "program": "The DFT code and BoltzTraP2 26.3.1", "known_error": "In our tests on 28 metals, its plasma frequencies missed the measured ones by 13% in the median and were mostly too high, most of all in the magnets Fe and FeSn, at 1.7 and 2.6 times the measured."}, "notes": ["BoltzTraP2 interpolated the bands from 60 irreducible k-points. The sums over the Fermi surface are at 300 K, without spin–orbit coupling. The plasma frequency is Drude's, unscreened. All electrons are taken to have one mean free path λ, which isn't calculated. Correlations that make electrons heavier are left out."], "structure": {"cell": {"a": 8.065, "c": 5.884}, "sites": [["Hf", "4d", "1/3", "2/3", 0], ["Hf", "6g", 0.2577, 0, 0.25], ["Ga", "6g", 0.6033, 0, 0.25], ["S", "2b", 0, 0, 0]], "relaxed_in": "r²SCAN", "starting_structure": "a guess, made by putting other elements into another crystal's structure, and relaxing or resizing it with learned potentials"}, "values": {"plasma_frequency_eV": 2.45, "rms_fermi_velocity_1e5_m_per_s": 2.79, "resistivity_times_mean_free_path_1e-16_ohm_m2": 25.1, "lowest_plasma_frequency_eV": 2.31, "highest_plasma_frequency_eV": 2.7, "resistivity_times_mean_free_path_along_best_axis_1e-16_ohm_m2": 20.4, "resistivity_times_mean_free_path_along_worst_axis_1e-16_ohm_m2": 28.3}, "ground_state": {"method": "r²SCAN", "program": "dft", "energy_above_hull_meV_per_atom": 0, "magnetic_order": "none"}, "notes_on_the_results": {"notes": ["The plasma frequency is 2.31 eV in the ab plane and 2.70 along c, with a root mean square of 2.45. On their own k-mesh, these sums have 0.54 states per eV and atom at the Fermi level.", "The resistivity times λ is 28.3 × 10⁻¹⁶ Ω m² in the ab plane and 20.4 along c, with a harmonic mean of 25.1."]}, "run_times": {"this_property": ["r²SCAN single point with band energies, 3 runs (18 atoms, 175 k-points): from 24 s (bands at 60 k-points) to 2.0 min (bands at 320 k-points) on 16 vCPUs (Intel Xeon), summing to 2.8 min.", "BoltzTraP2, band interpolation and Boltzmann transport, 2 runs (18 atoms): 3 s (9 bands, 35 irreducible k-points) and 3 s (8 bands, 60 irreducible k-points) on 4 vCPUs (Intel Xeon).", "Together these used 46 vCPU-minutes."]}}